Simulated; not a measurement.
{"property": "ideal shear strength", "host": "Ta3N5", "host_structure": "anosovite-type", "load": "shear on (1 1 0) along [-1 1 0]", "series": ["Ideal strengths of anosovite-type Ta3N5", "The ideal strength of anosovite-type crystals in shear on (1 1 0) along [-1 1 0]"], "definition": "The crystal's (1 1 0) planes, whose normal is z, are sheared evenly towards [-1 1 0], which is x, with its atoms and the other five stresses relaxed. The ideal strength is the first peak of the true stress against the engineering strain, along a path that keeps the cell's periodicity and the symmetry that the load leaves. It is an upper bound for a crystal with no defects, and real ones usually fail far below it.", "method": "r²SCAN, PBEsol and RPBE each relaxed the crystal and followed its own path, in VASP 6.6.1 (a patched build), in a cell of 16 atoms with 96 k-points and Gaussian smearing of 0.07 eV. All values are from plane waves to 600 eV and the PAW datasets Ta_sv_GW and N_GW_new. Stresses were corrected for the basis's Pulay stress. An optimiser of ours relaxed whatever the load's symmetry leaves free, until what was left should change the stress by about 1% or 0.02 GPa, though a point, even the peak, can be some 6% high where the crystal is about to give way. The highest point was then nudged, within that symmetry, and relaxed again more tightly. A fall of under 2% or 0.03 GPa isn't counted as a peak. The peak is the highest calculated point, so its strain can be off by half a step, and its stress can be about 2% low. HSE06 is a single point at r²SCAN's peak, on 16 k-points. Its stress is the slope of its energy along that path, with r²SCAN's change to the finer mesh added, so it only estimates its own peak. The runs had no spin. r²SCAN's path was tested near its highest stress, and further back if it was unstable there. The test took the phonons by finite displacements (Phonopy), at Γ alone, and long waves in every direction from the elastic constants under that stress. It misses instabilities at other wavevectors, and any that has healed by that strain. Wavevectors are in the conventional cell's reciprocal vectors. Gaps are those on the k-mesh. There is no spin–orbit coupling, zero-point motion or temperature.", "known_errors": "On the cases calculated so far, the main method missed its check against published measurements, most of them taken from abstracts or at second hand: a crystal's lowest limit in shear differed from the stress at an indenter's first pop-in by 38% (1.9 GPa) at the median of 22 crystals, and was the higher in 12, and the order was right in 83% of the pairs whose measurements differ by over 30%. In a sample of cases, a finer k-mesh with less smearing moved most peaks by under 1%, but several metals' by up to 7%. Where a curve pauses, the mesh can also decide whether that pause counts as the first peak, and so change the value severalfold. Single points in a second code, our DFT code, on the same structures gave most peak stresses within 2%, and all over 1 GPa within 6%. Where PBEsol's peak was estimated in the same way as HSE06's, as a test, it missed that functional's own by 1% at the median, but by over 10% in a few cases.", "peak_stress_GPa": {"r2SCAN": 12.6, "PBEsol": 11.3, "RPBE": 12.6, "HSE06": 12.9}, "agreement": "The methods span 1.6 GPa, or 13% of their mean size.", "strain_at_the_peak_percent": {"r2SCAN": 24.5, "PBEsol": 26.2, "RPBE": 29.8}, "how_the_path_ends": {"r2SCAN, PBEsol and RPBE": "The stress passes through a smooth peak."}, "earlier_instability": "In r²SCAN no tested phonon or long wave is clearly unstable at a strain of 24.5%, where the stress is 100% of its highest.", "peak_stress_over_modulus_under_this_load_r2SCAN": 0.165, "unstrained_crystal": {"space_group": "Cmcm (63)", "conventional_cell_to_which_the_indices_refer": {"r2SCAN": {"a_ang": 3.874, "b_ang": 10.262, "c_ang": 10.296}, "PBEsol": {"a_ang": 3.88, "b_ang": 10.22, "c_ang": 10.241}, "RPBE": {"a_ang": 3.921, "b_ang": 10.358, "c_ang": 10.399}}, "modulus_under_this_load_from_the_elastic_constants_r2SCAN_GPa": 76, "the_same_from_a_parabola_through_the_path's_first_three_points_r2SCAN_GPa": 77, "structure_r2SCAN": {"cell_ang": [[-5.485, 0.0, 0.0], [4.116, 0.0, 3.625], [0.0, 10.296, 0.0]], "atoms_ang": ["Ta -3.596 2.574 0.713", "Ta 2.228 7.722 2.912", "Ta -4.203 5.765 0.484", "Ta 2.834 0.617 3.141", "Ta -4.203 9.679 0.484", "Ta 2.834 4.531 3.141", "N 1.841 2.574 2.766", "N -3.210 7.722 0.859", "N -5.033 1.223 0.170", "N 3.665 6.371 3.454", "N -5.033 3.925 0.170", "N 3.665 9.073 3.454", "N -2.529 0.762 1.116", "N 1.160 5.910 2.509", "N -2.529 4.386 1.116", "N 1.160 9.534 2.509"]}}, "path_r2SCAN": {"columns": ["strain_percent", "stress_GPa", "energy_meV_per_atom", "volume_change_percent", "strain_along_z_percent", "the_Ta–N_bond_that_stretches_most_ang", "gap_eV"], "rows": ["0.0 | 0.01 | 0.0 | 0.0 | 0.0 | 1.949 | 1.63", "1.4 | 1.06 | 0.6 | 0.0 | 0.2 | 1.951 | 1.65", "3.5 | 2.57 | 3.6 | 0.0 | 0.4 | 1.955 | 1.69", "7.0 | 4.92 | 14.2 | -0.1 | 0.7 | 1.961 | 1.73", "10.5 | 7.05 | 31.0 | -0.3 | 0.9 | 1.968 | 1.75", "14.0 | 8.94 | 53.6 | -0.6 | 1.1 | 1.976 | 1.76", "17.5 | 10.5 | 81.1 | -1.0 | 1.2 | 1.985 | 1.72", "21.0 | 11.8 | 112.9 | -1.5 | 1.1 | 1.995 | 1.63", "24.5 | 12.6 | 147.9 | -2.3 | 0.8 | 2.011 | 1.55", "28.0 | 12.3 | 184.7 | -3.7 | 0.3 | 2.046 | 1.5"]}, "tests_of_stability_r2SCAN": {"columns": ["strain_percent", "lowest_phonon", "stiffness_of_the_softest_long_wave_GPa"], "rows": ["24.5 | 2.48 THz at Γ | 15.1"]}, "path_PBEsol_strain_percent_and_stress_GPa": "0.0 -0.01; 1.4 0.96; 3.5 2.33; 7.0 4.45; 10.5 6.36; 14.0 8.06; 17.5 9.48; 21.0 10.6; 24.5 11.3; 26.2 11.3; 27.1 11.2; 28.0 10.3", "path_RPBE_strain_percent_and_stress_GPa": "0.0 0.01; 1.4 0.97; 3.5 2.34; 7.0 4.48; 10.5 6.41; 14.0 8.15; 17.5 9.65; 21.0 11.0; 24.5 11.9; 28.0 12.6; 29.8 12.6; 30.6 12.5; 31.5 7.71", "at_the_highest_stress_r2SCAN": {"space_group": "P2_1/m (11)", "stresses_xx_yy_zz_yz_xz_xy_GPa_tension_positive": [0.0, -0.01, -0.01, 0.0, 12.6, 0.0], "bonds_in_the_cell_with_their_lengths_unstrained_and_here_ang": ["4 Ta–N: 1.95 to 2.01", "4 Ta–N: 2.03 to 2.09", "2 Ta–N: 2.05 to 2.11", "4 Ta–N: 2.23 to 2.26", "4 Ta–N: 2.05 to 2.07", "4 Ta–N: 2.14 to 2.15", "4 Ta–N: 2.04 to 2.04", "4 Ta–N: 2.26 to 2.24", "2 Ta–N: 2.05 to 1.96", "4 Ta–N: 2.03 to 1.94"], "structure": {"cell_ang": [[-5.25, 0.0, 0.0], [4.828, 0.0, 3.654], [0.0, 10.421, 0.0]], "atoms_ang": ["Ta -3.359 2.605 0.761", "Ta 2.938 7.815 2.894", "Ta -3.981 5.820 0.607", "Ta 3.559 0.610 3.048", "Ta -3.981 9.811 0.607", "Ta 3.559 4.600 3.048", "N 2.537 2.605 2.767", "N -2.959 7.815 0.887", "N -4.823 1.222 0.284", "N 4.401 6.433 3.371", "N -4.823 3.988 0.284", "N 4.401 9.198 3.371", "N -2.271 0.771 1.046", "N 1.849 5.981 2.609", "N -2.271 4.439 1.046", "N 1.849 9.650 2.609"]}}, "gaps_there_on_HSE06's_mesh_eV": {"HSE06": 2.2, "r2SCAN": 1.62}, "run_times": ["r²SCAN relaxation of the crystal, in VASP (16 atoms): 877 s on 32 vCPUs (AMD EPYC).", "r²SCAN relaxations along the path, in VASP, 2 runs (16 atoms): 907 to 1,205 s each on 32 vCPUs (AMD EPYC, Intel Xeon).", "HSE06 single point at the peak, in VASP (16 atoms): 2,242 s on 32 vCPUs (AMD EPYC).", "r²SCAN single point at the peak, in VASP (16 atoms): 46 s on 32 vCPUs (AMD EPYC).", "r²SCAN phonons and stiffness of the unstrained crystal, in VASP (32 atoms): 2,531 s on 32 vCPUs (AMD EPYC).", "r²SCAN phonons and stiffness of the strained crystal, in VASP (16 atoms): 4,709 s on 32 vCPUs (AMD EPYC).", "PBEsol relaxation of the crystal, in VASP (16 atoms): 207 s on 32 vCPUs (Intel Xeon).", "PBEsol relaxations along the path, in VASP, 2 runs (16 atoms): 683 to 1,548 s each on 32 vCPUs (AMD EPYC).", "RPBE relaxation of the crystal, in VASP (16 atoms): 263 s on 32 vCPUs (AMD EPYC).", "RPBE relaxations along the path, in VASP, 2 runs (16 atoms): 499 to 1,820 s each on 32 vCPUs (AMD EPYC)."]}